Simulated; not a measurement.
{"material": "Pbca ZnSb(100) on Fd-3m MgAl₂O₄(100)", "family": "junctions of semiconductors and insulators", "design": {"substrate": "MgAl2O4", "film": "ZnSb", "fit": 1}, "method": "One abrupt interface between two stoichiometric slabs in vacuum, at 0 K, with the film strained to the substrate. Indices are on the axes of each space group's standard setting. Each crystal was relaxed beforehand in r²SCAN+rVV10 in VASP. The learned potential PET-MAD ranked its faces and endings, and with D3 chose the arrangement, and but for magnetic metals and some other magnets set the film's thinning and inner displacements and each slab's far face, which DFT holds as they are. r²SCAN+rVV10 in our DFT code (PAW, 480 eV, dipole correction) relaxed up to 6 Å on each side of the interface, and the same atoms of each slab alone, for up to three pairs of endings. The values are those of the pair with the highest work of separation less the cost of its two cuts, which is the potential's less what the bare slabs gain in DFT. That pair's bare substrate is then looked up in a table, made once beforehand, of the slabs that this library's calculations relaxed for the same cut of that face. The lowest in the same cell and on the same k-mesh is taken, unless one on another mesh, or in a smaller cell that tiles this one, is clearly lower. Any with more paired anions is passed over. The table's slab is run as it stands, in this cell and on this k-mesh, and here it's 0.78 J/m² lower than the search's own. So the work of separation, the substrate's bare levels and the dipole are that slab's. The bare film is the search's own, and may not be its lowest. The film is then joined to that slab again, as it is wherever under 0.5 J/m² of work is left. On that build the new cell ends 0.34 J/m² below the first, so it's reported, and its positions from the learned potential are that placing's. The single points of both bare slabs are then that build's too, as are the bulk runs that line the slabs up. HSE06's edges are from an earlier build, and keep the places that they have there against the middle of r²SCAN+rVV10's gap. Band edges are those of the unstrained bulk crystals in HSE06, plus any spin–orbit shift, lined up by the atoms' potentials in each slab's middle, and followed to the interface along any field there. The spin–orbit shifts of ZnSb are from r²SCAN in VASP.", "check_against_measurements": {"summary": "The valence offsets were compared with published measurements on 103 pairs, whatever face was measured, and the conduction offsets on 40, many of them derived from measured gaps. They were 0.91 and 0.93 eV off (root mean square). Half of the valence offsets were within 0.38 eV, but 19 missed by over 1 eV, and the worst by 3.9 eV. Sorted afterwards, those with a face that is said to be made neutral by a partly filled plane, or with a warning of a field, did no better than predicting no change, and those with a gap of over 6 eV were about 1.2 eV off. The work and the dipole are unchecked. About a fifth of the library was added after this comparison: most of its magnets, ordered alloys and semimetals, every crystal of over 24 atoms, and those with Pr, Nd or a noble gas.", "properties": {"valence offset": {"bar": "missed, with a mean error in a change of 0.92 eV, against a bar of 0.35 and 1.76 for predicting no change", "least_change_taken_as_resolved": "0.95 eV"}, "conduction offset": {"bar": "missed, with a mean error in a change of 0.70 eV, against a bar of 0.35 and 1.42 for predicting no change", "least_change_taken_as_resolved": "0.95 eV"}}}, "known_limit": "Our DFT code often warns that a k-mesh, which is shifted off Γ, lacks the crystal's symmetry. For 107 bulk crystals with that warning, the HSE06 gaps were within 0.1 eV of VASP's. Its effect on the slabs is untested.", "warnings": ["Nothing tests how far the two crystals would react in time, or whether this interface could be grown. Other faces, endings or oxygen contents can give very different values."], "caution": "Some of these results are doubtful; see the notes after them.", "substrate": {"formula": "MgAl2O4", "space_group": "Fd-3m", "lattice_lengths_A": [8.062, 8.062, 8.062], "face": "(100)", "cells_in_the_ending": 1, "outer_planes_before_relaxing": "AlO₂, Mg at 1.1 Å, Al₂O₄ at 2.1 Å (the cut goes through a plane of Al₂O₄, and leaves it partly filled, with AlO₂)", "on_the_relaxed_bare_face": "each element's outermost atom lies at a depth of 0.0 Å for O, 1.0 Å for Al and 1.2 Å for Mg", "hse06_gap_eV": 7.27, "r2scan_rvv10_gap_without_spin_orbit_coupling_eV": 6.23, "spin_orbit_coupling_included": false, "bare_ionisation_energy_eV": 8.95, "bare_electron_affinity_eV": 1.68}, "film": {"formula": "ZnSb", "space_group": "Pbca", "lattice_lengths_A": [6.194, 7.691, 8.097], "face": "(100)", "cells_in_the_ending": 1, "outer_planes_before_relaxing": "Sb₂, Zn₂ at 0.6 Å, Zn₂ at 1.1 Å, Sb₂ at 1.8 Å", "on_the_relaxed_bare_face": "each element's outermost atom lies at a depth of 0.0 Å for Sb and 1.3 Å for Zn", "note": "The lattice lengths are the unstrained crystal's, and the bare levels the strained film's.", "hse06_gap_eV": 0.57, "r2scan_rvv10_gap_without_spin_orbit_coupling_eV": 0.44, "spin_orbit_coupling_included": true, "bare_ionisation_energy_eV": 4.74, "bare_electron_affinity_eV": 4.17}, "fit": "1 cell of ZnSb(100) on 2 of MgAl₂O₄(100), with [010] along [001], in 65.0 Å² and 190 atoms; the film is strained by +4.8% and −0.4% in the plane and −1.3% along its normal", "values": {"valence_offset_eV": null, "conduction_offset_eV": null, "work_of_separation_J_per_m2": null, "shortest_distance_across_A": null, "interface_dipole_eV": null, "alignment": null}, "standard_errors": {}, "definitions": {"valence_offset_eV": "The film's valence edge less the substrate's.", "conduction_offset_eV": "The film's conduction edge less the substrate's.", "work_of_separation_J_per_m2": "The energy to part the interface into two relaxed slabs, with the film still strained.", "shortest_distance_across_A": "The shortest distance between an atom of the substrate and one of the film.", "interface_dipole_eV": "How far joining raises the film's levels against the substrate's, from where a common vacuum level puts them."}, "search": ["MgAl₂O₄ ends, before relaxing and in one cell of its face, in AlO₂, Mg at 1.1 Å, Al₂O₄ at 2.1 Å (the cut goes through a plane of Al₂O₄, and leaves it partly filled, with AlO₂)", "ZnSb ends, before relaxing and in one cell of its face, in Sb₂, Zn₂ at 0.6 Å, Zn₂ at 1.1 Å, Sb₂ at 1.8 Å"], "other_endings": [], "bonding": null, "structure": {"cell_A": [[5.7, 5.7, 0.0], [-5.7, 5.7, 0.0], [0.0, 0.0, 57.6]], "symbols": "O Al O Mg O O Al Al O O Mg O O Al Al O O Mg O O Al Al O O Mg O O Al Al O O Mg O O Al Al O O Mg O O Al Al O O Mg O O Al Al O O Mg O O Al Al O O Mg O Al O O Al O Mg O O Al Al O O Mg O O Al Al O O Mg O O Al Al O O Mg O O Al Al O O Mg O O Al Al O O Mg O O Al Al O O Mg O O Al Al O O Mg O O Al Al O O Mg O Al O Sb Sb Zn Zn Zn Zn Sb Sb Sb Sb Zn Zn Zn Zn Sb Sb Sb Sb Zn Zn Zn Zn Sb Sb Sb Sb Zn Zn Zn Zn Sb Sb Sb Sb Zn Zn Zn Zn Sb Sb Sb Sb Zn Zn Zn Zn Sb Sb Sb Sb Zn Zn Zn Zn Sb Sb Sb Sb Zn Zn Zn Zn Sb Sb", "substrate_atoms": 126, "positions_from_the_learned_potential_A": [[1.28, 3.2, 6.89], [-0.04, 3.94, 7.53], [4.09, 4.57, 7.44], [2.75, 3.1, 8.06], [-0.09, 1.12, 9.14], [0.09, 4.37, 9.27], [-1.52, 5.61, 9.18], [-4.35, 5.75, 9.5], [2.71, 4.44, 9.51], [-2.92, 6.97, 9.24], [0.01, 2.7, 10.31], [-4.14, 5.78, 11.3], [-1.61, 5.71, 11.19], [-2.83, 7.15, 11.33], [2.83, 4.28, 11.35], [-1.58, 8.55, 11.43], [1.57, 2.84, 11.45], [-0.06, 5.7, 12.35], [2.85, 4.12, 13.24], [-2.85, 7.28, 13.24], [1.43, 2.85, 13.35], [-1.43, 8.55, 13.35], [0.0, 1.58, 13.46], [-0.0, 9.82, 13.46], [-2.85, 5.7, 14.36], [-1.27, 8.55, 15.26], [1.27, 2.85, 15.26], [-0.0, 4.28, 15.37], [0.0, 1.43, 15.37], [-4.43, 5.7, 15.48], [-1.27, 5.7, 15.48], [2.85, 2.85, 16.37], [-0.0, 6.97, 17.27], [-0.0, 10.13, 17.27], [-1.43, 5.7, 17.38], [-4.28, 5.7, 17.38], [2.85, 4.43, 17.49], [-2.85, 6.97, 17.49], [-0.0, 8.55, 18.39], [-4.12, 5.7, 19.29], [-1.58, 5.7, 19.29], [-2.85, 7.13, 19.4], [2.85, 4.28, 19.4], [-1.58, 8.55, 19.51], [1.58, 2.85, 19.51], [0.0, 0.04, 20.39], [2.85, 4.09, 21.33], [-2.85, 7.28, 21.33], [1.39, 2.8, 21.43], [-1.39, 8.5, 21.43], [0.0, 1.63, 21.41], [0.0, 4.18, 21.55], [-2.85, 5.69, 22.35], [-1.32, 8.63, 23.39], [1.32, 2.93, 23.39], [0.0, 4.32, 23.34], [-1.36, 1.47, 24.55], [-4.26, 5.49, 23.79], [-1.44, 5.49, 23.79], [2.85, 3.84, 24.32], [0.0, 1.56, 25.54], [1.36, 1.47, 24.55], [-2.85, 7.67, 25.26], [1.28, 8.9, 6.89], [-0.04, 9.64, 7.53], [-1.61, 4.57, 7.44], [-2.95, 3.1, 8.06], [-0.09, 6.82, 9.14], [0.09, 10.07, 9.27], [4.18, 5.61, 9.18], [1.35, 5.75, 9.5], [-2.99, 4.44, 9.51], [2.79, 6.97, 9.24], [0.01, 8.4, 10.31], [1.56, 5.78, 11.3], [4.09, 5.71, 11.19], [2.87, 7.15, 11.33], [-2.87, 4.28, 11.35], [-1.58, 2.85, 11.43], [1.57, 8.54, 11.45], [5.64, 5.7, 12.35], [-2.85, 4.12, 13.24], [2.85, 7.28, 13.24], [1.43, 8.55, 13.35], [-1.43, 2.85, 13.35], [0.0, 7.28, 13.46], [-0.0, 4.12, 13.46], [2.85, 5.7, 14.36], [-1.27, 2.85, 15.26], [1.27, 8.55, 15.26], [-0.0, 9.98, 15.37], [-0.0, 7.13, 15.37], [1.27, 5.7, 15.48], [4.43, 5.7, 15.48], [2.85, 8.55, 16.37], [-0.0, 1.27, 17.27], [-0.0, 4.43, 17.27], [4.28, 5.7, 17.38], [1.43, 5.7, 17.38], [-2.85, 4.43, 17.49], [2.85, 6.97, 17.49], [0.0, 2.85, 18.39], [1.58, 5.7, 19.29], [4.12, 5.7, 19.29], [2.85, 7.13, 19.4], [-2.85, 4.28, 19.4], [-1.58, 2.85, 19.51], [1.58, 8.55, 19.51], [0.0, 5.74, 20.39], [-2.85, 4.09, 21.33], [2.85, 7.28, 21.33], [1.39, 8.5, 21.43], [-1.39, 2.8, 21.43], [0.0, 7.33, 21.41], [0.0, 9.88, 21.55], [2.85, 5.69, 22.35], [-1.32, 2.93, 23.39], [1.32, 8.63, 23.39], [0.0, 10.02, 23.34], [-1.36, 7.17, 24.55], [1.44, 5.49, 23.79], [4.26, 5.49, 23.79], [-2.85, 3.84, 24.32], [0.0, 7.26, 25.54], [1.36, 7.17, 24.55], [2.85, 7.67, 25.26], [-0.85, 7.22, 50.71], [0.07, 2.46, 50.7], [-2.14, 2.3, 49.37], [-0.71, 9.44, 49.38], [-2.53, 5.99, 49.08], [1.3, 4.13, 49.07], [1.24, 6.83, 48.81], [-5.23, 6.05, 48.82], [-2.49, 8.82, 47.41], [-1.53, 4.09, 47.41], [-1.07, 1.43, 46.7], [0.16, 8.36, 46.7], [-4.11, 6.93, 46.32], [0.36, 5.7, 46.31], [2.93, 5.3, 45.66], [-3.71, 4.36, 45.66], [-0.86, 7.21, 44.32], [0.08, 2.45, 44.32], [-2.52, 2.86, 43.68], [-1.28, 9.79, 43.68], [-2.72, 5.52, 43.24], [1.76, 4.29, 43.24], [1.34, 6.87, 42.6], [-5.31, 5.94, 42.6], [-2.45, 8.79, 41.27], [-1.51, 4.02, 41.27], [-1.09, 1.44, 40.62], [0.14, 8.38, 40.63], [-4.13, 6.95, 40.19], [0.34, 5.71, 40.18], [2.93, 5.3, 39.54], [-3.71, 4.36, 39.55], [-0.86, 7.21, 38.2], [0.08, 2.45, 38.21], [-2.52, 2.86, 37.57], [-1.28, 9.79, 37.57], [-2.72, 5.52, 37.12], [1.76, 4.29, 37.13], [1.34, 6.87, 36.49], [-5.31, 5.94, 36.49], [-2.45, 8.79, 35.15], [-1.51, 4.02, 35.15], [-1.09, 1.44, 34.51], [0.14, 8.38, 34.51], [-4.13, 6.95, 34.07], [0.34, 5.71, 34.07], [2.93, 5.3, 33.43], [-3.71, 4.36, 33.43], [-0.89, 7.2, 32.14], [0.08, 2.47, 32.14], [-2.48, 2.86, 31.45], [-1.28, 9.76, 31.45], [-2.69, 5.49, 31.03], [1.79, 4.27, 31.03], [1.3, 6.94, 30.4], [-5.36, 5.98, 30.4], [-2.39, 8.91, 28.94], [-1.63, 3.98, 28.94], [4.14, 6.96, 28.71], [0.33, 8.85, 28.71], [-3.62, 6.62, 28.41], [0.66, 5.21, 28.41], [2.87, 5.32, 27.07], [-3.74, 4.42, 27.07]], "relaxed_positions_A": [[1.28, 3.2, 6.89], [-0.04, 3.94, 7.53], [4.09, 4.57, 7.44], [2.75, 3.1, 8.06], [-0.09, 1.12, 9.14], [0.09, 4.37, 9.27], [-1.52, 5.61, 9.18], [-4.35, 5.75, 9.5], [2.71, 4.44, 9.51], [-2.92, 6.97, 9.24], [0.01, 2.7, 10.31], [-4.14, 5.78, 11.3], [-1.61, 5.71, 11.19], [-2.83, 7.15, 11.33], [2.83, 4.28, 11.35], [-1.58, 8.55, 11.43], [1.57, 2.84, 11.45], [-0.06, 5.7, 12.35], [2.85, 4.12, 13.24], [-2.85, 7.28, 13.24], [1.43, 2.85, 13.35], [-1.43, 8.55, 13.35], [0.0, 1.58, 13.46], [0.0, 9.82, 13.46], [-2.85, 5.7, 14.36], [-1.27, 8.55, 15.26], [1.27, 2.85, 15.26], [0.0, 4.28, 15.37], [0.0, 1.43, 15.37], [-4.43, 5.7, 15.48], [-1.27, 5.7, 15.48], [2.85, 2.85, 16.37], [0.0, 6.97, 17.27], [0.0, 10.13, 17.27], [-1.43, 5.7, 17.38], [-4.28, 5.7, 17.38], [2.85, 4.43, 17.49], [-2.85, 6.97, 17.49], [0.0, 8.55, 18.39], [-4.12, 5.7, 19.29], [-1.58, 5.7, 19.29], [-2.85, 7.13, 19.4], [2.85, 4.28, 19.4], [-1.58, 8.55, 19.51], [1.58, 2.85, 19.51], [-0.0, 0.05, 20.4], [2.84, 4.08, 21.33], [-2.85, 7.28, 21.34], [1.39, 2.81, 21.43], [-1.4, 8.5, 21.44], [0.0, 1.65, 21.42], [0.0, 4.18, 21.55], [-2.85, 5.7, 22.36], [-1.32, 8.64, 23.47], [1.31, 2.97, 23.48], [-0.01, 4.36, 23.34], [-1.36, 1.46, 24.45], [-4.33, 5.59, 23.69], [-1.42, 5.54, 23.79], [2.86, 3.87, 24.47], [-0.06, 1.53, 25.6], [1.34, 1.47, 24.56], [-2.87, 7.58, 25.33], [1.28, 8.9, 6.89], [-0.04, 9.64, 7.53], [-1.61, 4.57, 7.44], [-2.95, 3.1, 8.06], [-0.09, 6.82, 9.14], [0.09, 10.07, 9.27], [4.18, 5.61, 9.18], [1.35, 5.75, 9.5], [-2.99, 4.44, 9.51], [2.79, 6.97, 9.24], [0.01, 8.4, 10.31], [1.56, 5.78, 11.3], [4.09, 5.71, 11.19], [2.87, 7.15, 11.33], [-2.87, 4.28, 11.35], [-1.58, 2.85, 11.43], [1.57, 8.54, 11.45], [5.64, 5.7, 12.35], [-2.85, 4.12, 13.24], [2.85, 7.28, 13.24], [1.43, 8.55, 13.35], [-1.43, 2.85, 13.35], [0.0, 7.28, 13.46], [0.0, 4.12, 13.46], [2.85, 5.7, 14.36], [-1.27, 2.85, 15.26], [1.27, 8.55, 15.26], [0.0, 9.98, 15.37], [0.0, 7.13, 15.37], [1.27, 5.7, 15.48], [4.43, 5.7, 15.48], [2.85, 8.55, 16.37], [0.0, 1.27, 17.27], [0.0, 4.43, 17.27], [4.28, 5.7, 17.38], [1.43, 5.7, 17.38], [-2.85, 4.43, 17.49], [2.85, 6.97, 17.49], [0.0, 2.85, 18.39], [1.58, 5.7, 19.29], [4.12, 5.7, 19.29], [2.85, 7.13, 19.4], [-2.85, 4.28, 19.4], [-1.58, 2.85, 19.51], [1.58, 8.55, 19.51], [-0.0, 5.75, 20.4], [-2.85, 4.1, 21.32], [2.85, 7.29, 21.34], [1.39, 8.51, 21.43], [-1.39, 2.81, 21.43], [-0.0, 7.34, 21.43], [-0.01, 9.86, 21.54], [2.81, 5.68, 22.33], [-1.32, 2.97, 23.42], [1.31, 8.67, 23.42], [-0.0, 10.07, 23.32], [-1.38, 7.17, 24.59], [1.35, 5.58, 23.71], [4.3, 5.55, 23.65], [-2.84, 3.88, 24.42], [0.01, 7.29, 25.65], [1.33, 7.19, 24.51], [2.85, 7.54, 25.21], [-0.75, 7.13, 50.29], [0.18, 2.37, 50.29], [-2.03, 2.21, 48.95], [-0.6, 9.35, 48.96], [-2.42, 5.9, 48.67], [1.41, 4.04, 48.66], [1.35, 6.74, 48.4], [-5.12, 5.96, 48.4], [-2.38, 8.73, 47.0], [-1.43, 4.0, 47.0], [-0.96, 1.34, 46.29], [0.26, 8.27, 46.29], [-4.0, 6.84, 45.9], [0.47, 5.61, 45.9], [3.04, 5.21, 45.24], [-3.6, 4.27, 45.24], [-0.76, 7.12, 43.9], [0.19, 2.36, 43.91], [-2.41, 2.77, 43.27], [-1.18, 9.7, 43.27], [-2.61, 5.43, 42.82], [1.87, 4.2, 42.83], [1.45, 6.78, 42.18], [-5.2, 5.85, 42.19], [-2.35, 8.7, 40.85], [-1.4, 3.93, 40.85], [-0.98, 1.35, 40.21], [0.24, 8.29, 40.21], [-4.02, 6.86, 39.77], [0.44, 5.62, 39.77], [3.04, 5.21, 39.13], [-3.6, 4.27, 39.13], [-0.76, 7.12, 37.79], [0.19, 2.36, 37.8], [-2.41, 2.77, 37.16], [-1.18, 9.7, 37.15], [-2.61, 5.43, 36.71], [1.87, 4.2, 36.71], [1.45, 6.78, 36.07], [-5.2, 5.85, 36.08], [-2.35, 8.7, 34.74], [-1.4, 3.93, 34.74], [-0.98, 1.35, 34.1], [0.24, 8.29, 34.1], [-4.02, 6.86, 33.66], [0.44, 5.62, 33.66], [3.04, 5.21, 33.02], [-3.6, 4.27, 33.02], [-0.76, 7.1, 31.7], [0.16, 2.39, 31.72], [-2.38, 2.85, 30.98], [-1.21, 9.68, 31.05], [-2.66, 5.47, 30.61], [1.85, 4.25, 30.64], [1.41, 6.87, 29.95], [-5.3, 5.91, 29.99], [-2.17, 8.73, 28.67], [-1.47, 3.77, 28.51], [4.86, 6.95, 27.61], [0.28, 8.17, 27.62], [-3.62, 6.71, 28.07], [0.65, 5.23, 27.98], [3.01, 5.13, 26.95], [-3.72, 4.42, 26.97]], "largest_force_eV_per_A": 0.036}, "notes_on_the_results": {"warnings": ["MgAl₂O₄'s bare levels, and so the dipole, are those of its partly filled plane, and may be far from a real surface's. So may the line-up, where the crystals hardly bond.", "The joined cell has rearranged, moving an atom of O in MgAl₂O₄ by 2.9 Å, and another search could end elsewhere.", "Alone, the slab of MgAl₂O₄ has rearranged, moving an atom of O by 2.8 Å, much as in the joined cell. Its bare levels are that slab's, and the work is measured against it.", "The comparison with measurements had each search's own bare slabs and joined cell, so it doesn't test a work that is found this way.", "The comparison with measurements had no search of the whole zone, and took every spin–orbit shift from r²SCAN, so it doesn't test how the edges of ZnSb are found here."], "why_null": "Values of valence_offset_eV, conduction_offset_eV, work_of_separation_J_per_m2, shortest_distance_across_A, interface_dipole_eV, alignment and bonding that aren't known to be sound are left out."}, "run_times": ["structure search with the learned potential PET-MAD and D3 (190 atoms): 637 s on 16 vCPUs (AMD EPYC).", "r²SCAN+rVV10 potentials and edges of a bulk crystal in our DFT code, 2 runs (14 to 16 atoms): 4 to 7 s each on 16 vCPUs (AMD EPYC).", "HSE06 band edges of a bulk crystal in our DFT code, 2 runs (14 to 16 atoms): 11 to 23 s each on 16 vCPUs (AMD EPYC, Intel Xeon).", "r²SCAN+rVV10 relaxation of a slab in our DFT code, 3 runs (64 to 190 atoms): 52 to 983 s each on 16 vCPUs (Intel Xeon).", "r²SCAN+rVV10 single point of a slab in our DFT code, 3 runs (64 to 190 atoms): 83 to 637 s each on 16 vCPUs (Intel Xeon).", "r²SCAN+rVV10 single point of the table's slab in our DFT code (126 atoms): 104 s on 16 vCPUs (Intel Xeon).", "r²SCAN+rVV10 single point of a slab in our DFT code, 2 runs (190 atoms): 149 to 251 s each on 32 vCPUs (AMD EPYC, Intel Xeon).", "r²SCAN+rVV10 single point of a slab in our DFT code, 2 runs (64 to 126 atoms): 117 to 135 s each on 16 vCPUs (Intel Xeon).", "potentials and band edges of a bulk crystal in our DFT code, in r²SCAN+rVV10, 2 runs (14 to 16 atoms): 9 to 13 s each on 16 vCPUs (AMD EPYC, Intel Xeon).", "search of a film's placings with the learned potential PET-MAD and D3 (190 atoms): 107 s on 16 vCPUs (Intel Xeon).", "r²SCAN+rVV10 relaxation of a slab in our DFT code (190 atoms): 1,643 s on 16 vCPUs (Intel Xeon).", "HSE06 band edges of MgAl₂O₄, at listed points and over the zone, in our DFT code (14 atoms): 17 s on 16 vCPUs (AMD EPYC).", "HSE06 band edges of ZnSb, at listed points and over the zone, in our DFT code (16 atoms): 21 s on 16 vCPUs (AMD EPYC)."]}